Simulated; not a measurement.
{"subject": "Diffusion of the O vacancy, at charge +2, along the (-111) twin boundary of HfO2 (monoclinic)", "series": ["Vacancies, alone or with a guest, diffusing along the (-111) twin boundary of HfO2 (monoclinic), in which the moving element or its charge changes", "Diffusion of the O vacancy, at charge +2, along grain boundaries of HfO2 (monoclinic), in which the boundary changes"], "method": "Plane-wave PAW r²SCAN, at a cutoff of 540 eV, with no spin–orbit coupling, zero-point energy, tunnelling or entropy. The periodic cell has 360 sites and one defect, 11.9 Å from its images. Its size is fixed, as are the atoms at its second boundary, 17.0 Å away on one side and 14.4 Å on the other side. The perfect crystal's cell has 240 sites, and meshes that are about as dense. A learned potential proposed the defect's forms and the hops between them, some of several atoms at once, within about 4.5 Å of the boundary. An optimiser of ours then relaxed on r²SCAN's forces the forms that might be lowest, and the forms and saddles of the lowest routes, aiming at 0.03 eV/Å, on 2 k-points and with a Gaussian smearing of 0.01 eV. Those runs had no spin. Each relaxed hop was traced from end to end, in steps that move no atom by more than about 0.7 Å, so a short one may have no points but its ends and its top. No frequencies were calculated. Each energy is a single point on 2 k-points, with a search for lower electronic states, extrapolated from a smearing of 0.01 eV. In the hybrids that search is the program's lighter one. The other methods are such single points on r²SCAN's deciding structures, on 2 k-points, scaled to their own volume of HfO2: HSE06 (510 eV, lengths × 1), DD-PBE0 (510 eV, lengths × 1.001) and PBEsol (510 eV, lengths × 0.9974). Lengths, charges and moments are r²SCAN's. DD-PBE0 is a dielectric-dependent hybrid, whose share of exact exchange, 0.22, is one over r²SCAN's electronic permittivity of the host. The cell's charge is fixed, on a uniform background, with no correction for its images. Levels are means over the k-points, counted from the perfect crystal's valence edge. One with little share near the defect is the host's. The cell's charge bends the bands, and so shifts them by tenths of an eV or more. A route is a chain of hops that carries the defect on without end, at least partly along the named direction, and its migration barrier is its highest point over that defect's lowest form. Of the host's atoms only O was sent from site to site, so forms and routes with antisites weren't sought, though any that turned up count. They could raise or lower the barrier. The clean boundary has the crystal's composition, and a strongly bound defect may mean that a real one doesn't. Each migration barrier counts from the lowest state in its own cell, so where the boundary binds the mover it can have a higher one than the crystal and still carry more.", "known_errors": "In random cases with a gap, a second search, twice as hard and on another potential, changed the easiest direction's value by 0.14 eV on average (10% of the mean value), and by over 0.1 eV in 2 of 12, and the other direction's by 0.05 eV on average (3% of the mean value), and by over 0.1 eV in 1 of 10. In tests, mostly of metals' grain boundaries, a new search in a cell of about twice the area changed the easiest direction's value by 0.15 eV on average (8% of the mean value), and by over 0.1 eV in 7 of 12, and the other direction's by 0.13 eV on average (6% of the mean value), and by over 0.1 eV in 3 of 11. One ordered boundary or interface at 0 K isn't a real one, which is more disordered and has many routes.", "lab_check": "This sort missed its lab check, of migration barriers in oxides. The mean error of r²SCAN was 2.69 eV for 6 measured activation energies, none in HfO₂ (75% of their size, with all of ours too low). Differences between movers in one oxide were off by 2.33 eV, or 166% of their measured size. A measured one can include the cost of forming the defect, which a migration barrier doesn't.", "clean_boundary": {"method": "r²SCAN", "crystal": "monoclinic", "disorientation_deg": 105.09, "energy_J_m2": 0.937, "excess_volume_A": -0.03, "work_of_separation_J_m2": 1.58, "roomiest_hole_radius_A": 2.1, "roomiest_hole_radius_in_the_bulk_A": 2.03, "repeat_in_coincidence_cells": 1, "found_by": "A search of 1,698 trials on interatomic potentials, ranked by the learned PET-MAD, varied the grains' slide, the boundary's number of atoms and its repeat, at the crystal's composition. r²SCAN relaxed the lowest candidates, and this is the lowest of those that ended soundly, or the simplest that ties with it.", "electron's_potential_in_the_upper_grain_over_the_lower_eV": 0.12}, "gap_of_the_perfect_crystal_eV": {"r²SCAN": 4.59, "HSE06": 5.68, "DD-PBE0": 6.15, "PBEsol": 4.0}, "doubts": ["Some of these results are doubtful; see the notes after them."], "in_the_perfect_crystal": [{"defect": "the O vacancy", "searched": {"PET-MAD": {"starts": 10, "forms": 2, "paths": 21}, "r²SCAN": {"forms": 2, "paths": 1, "further_tops_looked_at": 1}}, "forms": [{"form": "A", "emptiest_O_site_before_it_was_emptied": {"neighbours_A": {"Hf": [2.04, 2.05, 2.14]}, "next_atom_beyond_those_A": 2.53, "Voronoi_volume_A3": 13.2}, "nearest_atom_to_that_site_now_A": 2.16, "levels": {"r²SCAN": {"highest_filled": {"eV": 0.01, "share_near_the_defect": 0.02}, "lowest_empty": {"eV": 3.97, "share_near_the_defect": 0.82}}, "HSE06": {"highest_filled": {"eV": 0.01, "share_near_the_defect": 0.02}, "lowest_empty": {"eV": 5.03, "share_near_the_defect": 0.83}}}, "over_the_lowest_form_eV": {"r²SCAN": 0.0}}, {"form": "B", "emptiest_O_site_before_it_was_emptied": {"neighbours_A": {"Hf": [2.14, 2.16, 2.24, 2.25]}, "next_atom_beyond_those_A": 2.53, "Voronoi_volume_A3": 12.2}, "nearest_atom_to_that_site_now_A": 2.18, "levels": {"r²SCAN": {"highest_filled": {"eV": 0.01, "share_near_the_defect": 0.02}, "lowest_empty": {"eV": 3.8, "share_near_the_defect": 0.83}}}, "over_the_lowest_form_eV": {"r²SCAN": 0.64}}], "main_hops": [{"hop": 1, "between_forms": ["A", "A"], "atoms_that_move_A": [["O", 2.44]], "O_at_the_top": {"neighbours_A": {"Hf": [2.06, 2.24]}, "next_atom_beyond_those_A": 2.54, "Voronoi_volume_A3": 15.1, "Bader_charge_e": -1.39}, "levels": {"r²SCAN": {"highest_filled": {"eV": 0.0, "share_near_the_defect": 0.03}, "lowest_empty": {"eV": 4.22, "share_near_the_defect": 0.81}}, "HSE06": {"highest_filled": {"eV": 0.01, "share_near_the_defect": 0.03}, "lowest_empty": {"eV": 5.26, "share_near_the_defect": 0.81}}}, "top_over_its_two_ends_eV": {"r²SCAN": [0.81, 0.81]}, "top_over_the_lowest_form_eV": {"r²SCAN": 0.81}}], "lowest_route_in_any_direction": {"hops_in_a_repeat": 2, "repeat_A": 5.29, "highest_hop": 1, "migration_barrier_eV": {"r²SCAN": 0.81, "HSE06": 0.84, "DD-PBE0": 0.83, "PBEsol": 0.77}}}], "at_the_boundary": [{"defect": "the O vacancy", "searched": {"PET-MAD": {"starts": 55, "forms": 27, "paths": 180}, "r²SCAN": {"forms": 18, "paths": 7, "further_tops_looked_at": 7}}, "forms": [{"form": "A", "emptiest_O_site_before_it_was_emptied": {"height_A": 1.21, "neighbours_A": {"Hf": [2.08, 2.08, 2.18]}, "next_atom_beyond_those_A": 2.47, "Voronoi_volume_A3": 13.2}, "nearest_atom_to_that_site_now_A": 2.06, "levels": {"r²SCAN": {"highest_filled": {"eV": 0.21, "share_near_the_defect": 0.0}, "lowest_empty": {"eV": 4.28, "share_near_the_defect": 0.42}}, "HSE06": {"highest_filled": {"eV": 0.23, "share_near_the_defect": 0.0}, "lowest_empty": {"eV": 5.35, "share_near_the_defect": 0.42}}}, "over_the_lowest_form_eV": {"r²SCAN": 0.0}}, {"form": "B", "emptiest_O_site_before_it_was_emptied": {"height_A": 0.19, "neighbours_A": {"Hf": [1.99, 2.05, 2.12]}, "next_atom_beyond_those_A": 2.4, "Voronoi_volume_A3": 11.9}, "nearest_atom_to_that_site_now_A": 1.98, "levels": {"r²SCAN": {"highest_filled": {"eV": 0.21, "share_near_the_defect": 0.0}, "lowest_empty": {"eV": 4.06, "share_near_the_defect": 0.67}}, "HSE06": {"highest_filled": {"eV": 0.22, "share_near_the_defect": 0.0}, "lowest_empty": {"eV": 5.12, "share_near_the_defect": 0.69}}}, "over_the_lowest_form_eV": {"r²SCAN": 0.04}}, {"form": "C", "emptiest_O_site_before_it_was_emptied": {"height_A": 0.19, "neighbours_A": {"Hf": [1.99, 2.05, 2.12]}, "next_atom_beyond_those_A": 2.4, "Voronoi_volume_A3": 11.9}, "nearest_atom_to_that_site_now_A": 2.06, "levels": {"r²SCAN": {"highest_filled": {"eV": 0.22, "share_near_the_defect": 0.0}, "lowest_empty": {"eV": 4.08, "share_near_the_defect": 0.65}}}, "over_the_lowest_form_eV": {"r²SCAN": 0.07}}, {"form": "D", "emptiest_O_site_before_it_was_emptied": {"height_A": 1.0, "neighbours_A": {"Hf": [2.03, 2.1, 2.21]}, "next_atom_beyond_those_A": 2.46, "Voronoi_volume_A3": 12.7}, "nearest_atom_to_that_site_now_A": 2.06, "levels": {"r²SCAN": {"highest_filled": {"eV": 0.25, "share_near_the_defect": 0.0}, "lowest_empty": {"eV": 4.13, "share_near_the_defect": 0.72}}}, "over_the_lowest_form_eV": {"r²SCAN": 0.08}}, {"form": "E", "emptiest_O_site_before_it_was_emptied": {"height_A": 1.0, "neighbours_A": {"Hf": [2.03, 2.1, 2.21]}, "next_atom_beyond_those_A": 2.46, "Voronoi_volume_A3": 12.7}, "nearest_atom_to_that_site_now_A": 2.08, "levels": {"r²SCAN": {"highest_filled": {"eV": 0.24, "share_near_the_defect": 0.0}, "lowest_empty": {"eV": 4.1, "share_near_the_defect": 0.73}}}, "over_the_lowest_form_eV": {"r²SCAN": 0.12}}, {"form": "F", "emptiest_O_site_before_it_was_emptied": {"height_A": 0.48, "neighbours_A": {"Hf": [2.08, 2.11, 2.12]}, "next_atom_beyond_those_A": 2.45, "Voronoi_volume_A3": 12.9}, "nearest_atom_to_that_site_now_A": 1.92, "levels": {"r²SCAN": {"highest_filled": {"eV": 0.22, "share_near_the_defect": 0.0}, "lowest_empty": {"eV": 4.08, "share_near_the_defect": 0.65}}}, "over_the_lowest_form_eV": {"r²SCAN": 0.39}}, {"form": "G", "emptiest_O_site_before_it_was_emptied": {"height_A": 1.83, "neighbours_A": {"Hf": [2.17, 2.17, 2.18, 2.2]}, "next_atom_beyond_those_A": 2.45, "Voronoi_volume_A3": 11.8}, "nearest_atom_to_that_site_now_A": 2.01, "levels": {"r²SCAN": {"highest_filled": {"eV": 0.2, "share_near_the_defect": 0.0}, "lowest_empty": {"eV": 4.31, "share_near_the_defect": 0.16}}}, "over_the_lowest_form_eV": {"r²SCAN": 0.53}}, {"form": "H", "emptiest_O_site_before_it_was_emptied": {"height_A": 1.59, "neighbours_A": {"Hf": [2.09, 2.22, 2.24, 2.25], "O": [2.4, 2.5, 2.56, 2.68, 2.68]}, "next_atom_beyond_those_A": 3.15, "Voronoi_volume_A3": 12.0}, "nearest_atom_to_that_site_now_A": 2.05, "host_atoms_well_off_their_sites": 1, "levels": {"r²SCAN": {"highest_filled": {"eV": 0.24, "share_near_the_defect": 0.0}, "lowest_empty": {"eV": 4.14, "share_near_the_defect": 0.62}}}, "over_the_lowest_form_eV": {"r²SCAN": 0.57}}], "main_hops": [{"hop": 1, "between_forms": ["C", "A"], "atoms_that_move_A": [["O", 1.8]], "O_at_the_top": {"height_A": 0.37, "neighbours_A": {"Hf": [1.98, 2.27]}, "next_atom_beyond_those_A": 2.54, "Voronoi_volume_A3": 14.6, "Bader_charge_e": -1.37}, "levels": {"r²SCAN": {"highest_filled": {"eV": 0.22, "share_near_the_defect": 0.0}, "lowest_empty": {"eV": 4.38, "share_near_the_defect": 0.38}}}, "top_over_its_two_ends_eV": {"r²SCAN": [0.22, 0.29]}, "top_over_the_lowest_form_eV": {"r²SCAN": 0.29}}, {"hop": 2, "between_forms": ["F", "G"], "atoms_that_move_A": [["O", 1.47]], "O_at_the_top": {"height_A": 0.84, "neighbours_A": {"Hf": [1.95, 1.97]}, "next_atom_beyond_those_A": 2.76, "Voronoi_volume_A3": 16.5, "Bader_charge_e": -1.34}, "levels": {"r²SCAN": {"highest_filled": {"eV": 0.2, "share_near_the_defect": 0.0}, "lowest_empty": {"eV": 4.36, "share_near_the_defect": 0.06}}}, "top_over_its_two_ends_eV": {"r²SCAN": [0.17, 0.04]}, "top_over_the_lowest_form_eV": {"r²SCAN": 0.57}}, {"hop": 3, "between_forms": ["A", "F"], "atoms_that_move_A": [["O", 2.1], ["O", 1.93]], "O_at_the_top": {"height_A": 1.24, "neighbours_A": {"Hf": [2.04, 2.11, 2.26]}, "next_atom_beyond_those_A": 2.54, "Voronoi_volume_A3": 14.1, "Bader_charge_e": -1.37}, "levels": {"r²SCAN": {"highest_filled": {"eV": 0.2, "share_near_the_defect": 0.0}, "lowest_empty": {"eV": 4.36, "share_near_the_defect": 0.16}}}, "top_over_its_two_ends_eV": {"r²SCAN": [0.57, 0.17]}, "top_over_the_lowest_form_eV": {"r²SCAN": 0.57}}, {"hop": 4, "between_forms": ["C", "F"], "atoms_that_move_A": [["O", 2.38]], "O_at_the_top": {"height_A": 0.02, "neighbours_A": {"Hf": [2.01, 2.11, 2.5, 2.63], "O": [2.45, 2.49, 2.51, 2.54]}, "next_atom_beyond_those_A": 3.07, "Voronoi_volume_A3": 13.7, "Bader_charge_e": -1.36}, "levels": {"r²SCAN": {"highest_filled": {"eV": 0.23, "share_near_the_defect": 0.0}, "lowest_empty": {"eV": 4.13, "share_near_the_defect": 0.53}}, "HSE06": {"highest_filled": {"eV": 0.23, "share_near_the_defect": 0.0}, "lowest_empty": {"eV": 5.19, "share_near_the_defect": 0.54}}}, "top_over_its_two_ends_eV": {"r²SCAN": [0.82, 0.49]}, "top_over_the_lowest_form_eV": {"r²SCAN": 0.89}}, {"hop": 5, "between_forms": ["E", "F"], "atoms_that_move_A": [["O", 2.17]], "O_at_the_top": {"height_A": 0.36, "neighbours_A": {"Hf": [2.03, 2.37, 2.47], "O": [2.43, 2.48]}, "next_atom_beyond_those_A": 2.82, "Voronoi_volume_A3": 15.7, "Bader_charge_e": -1.38}, "levels": {"r²SCAN": {"highest_filled": {"eV": 0.24, "share_near_the_defect": 0.0}, "lowest_empty": {"eV": 4.33, "share_near_the_defect": 0.59}}}, "top_over_its_two_ends_eV": {"r²SCAN": [0.83, 0.55]}, "top_over_the_lowest_form_eV": {"r²SCAN": 0.95}}, {"hop": 6, "between_forms": ["E", "G"], "atoms_that_move_A": [["O", 2.39], ["O", 2.11], ["O", 2.09]], "O_at_the_top": {"height_A": 0.19, "neighbours_A": {"Hf": [1.98, 2.09]}, "next_atom_beyond_those_A": 2.51, "Voronoi_volume_A3": 15.5, "Bader_charge_e": -1.38}, "levels": {"r²SCAN": {"highest_filled": {"eV": 0.21, "share_near_the_defect": 0.0}, "lowest_empty": {"eV": 4.26, "share_near_the_defect": 0.68}}, "HSE06": {"highest_filled": {"eV": 0.22, "share_near_the_defect": 0.0}, "lowest_empty": {"eV": 5.29, "share_near_the_defect": 0.7}}}, "top_over_its_two_ends_eV": {"r²SCAN": [0.98, 0.57]}, "top_over_the_lowest_form_eV": {"r²SCAN": 1.1}}], "lowest_route_along_[101]": {"hops_in_a_repeat": 3, "repeat_A": {"[101]": 6.73, "normal to [101]": 0.0}, "highest_hop": 4, "migration_barrier_eV": {"r²SCAN": 0.89, "HSE06": 0.91, "DD-PBE0": 0.9, "PBEsol": 0.83}}, "lowest_route_along_the_normal_to_[101]": {"hops_in_a_repeat": 3, "repeat_A": {"[101]": 3.22, "normal to [101]": 6.53}, "highest_hop": 6, "migration_barrier_eV": {"r²SCAN": 1.1, "HSE06": 1.09, "DD-PBE0": 1.08, "PBEsol": 1.07}}}], "result": {"in the perfect crystal": {"migration_barrier_eV": {"r²SCAN": 0.81, "HSE06": 0.84, "DD-PBE0": 0.83, "PBEsol": 0.77}}, "along [101]": {"migration_barrier_eV": {"r²SCAN": 0.89, "HSE06": 0.91, "DD-PBE0": 0.9, "PBEsol": 0.83}}, "along the normal to [101]": {"migration_barrier_eV": {"r²SCAN": 1.1, "HSE06": 1.09, "DD-PBE0": 1.08, "PBEsol": 1.07}}, "easiest_direction_less_the_perfect_crystal_eV": {"r²SCAN": 0.08, "HSE06": 0.07, "DD-PBE0": 0.07, "PBEsol": 0.06}, "agreement": "The methods agree on the sign. In r²SCAN, HSE06, DD-PBE0 and PBEsol the migration barrier is higher along the boundary. They span 0.02 eV, or 25% of the largest. A charged cell gives no segregation energy, so this doesn't say whether the boundary carries more or less than the crystal. A barrier can be higher only because the defect is bound.", "log10_rates": {"about": "The common logarithm of (kT/h) exp(−E/kT), per second, with that migration barrier as E. The prefactor is assumed, and entropies and correlation are left out, so it may be off by a few powers of ten. It's for a defect that is already there.", "at_400_C": {"easiest direction": {"r²SCAN": 6.5, "HSE06": 6.3, "DD-PBE0": 6.4, "PBEsol": 6.9, "spread": 0.6}, "perfect crystal": {"r²SCAN": 7.1, "HSE06": 6.9, "DD-PBE0": 6.9, "PBEsol": 7.4, "spread": 0.5}}, "at_1000_C": {"easiest direction": {"r²SCAN": 9.9, "HSE06": 9.8, "DD-PBE0": 9.9, "PBEsol": 10.1, "spread": 0.3}, "perfect crystal": {"r²SCAN": 10.2, "HSE06": 10.1, "DD-PBE0": 10.1, "PBEsol": 10.4, "spread": 0.3}}}}, "structures": {"of": "the O vacancy, at the boundary, relaxed in r²SCAN", "cell_A": [[10.2331, -6.5272, 0.0], [9.9524, 6.5272, 0.0], [3.0351, 1.2752, 31.4417]], "boundary_at_z_A": 15.72, "symbols": "Hf Hf Hf Hf Hf Hf Hf Hf Hf Hf Hf Hf Hf Hf Hf O O O O O O O O O O O O O O O O O O O O O O O O O O O O O O O O O Hf Hf Hf Hf Hf Hf Hf Hf Hf Hf Hf Hf Hf Hf Hf Hf Hf Hf Hf Hf Hf Hf Hf Hf Hf Hf Hf Hf Hf Hf Hf Hf Hf Hf Hf Hf Hf Hf Hf Hf Hf Hf Hf Hf Hf Hf Hf Hf Hf Hf Hf Hf Hf Hf Hf Hf Hf Hf Hf Hf Hf Hf Hf Hf Hf Hf Hf Hf Hf Hf Hf Hf Hf Hf Hf Hf Hf Hf Hf Hf Hf Hf Hf Hf Hf Hf Hf Hf Hf Hf Hf Hf Hf Hf Hf Hf Hf Hf Hf Hf Hf Hf Hf Hf Hf O O O O O O O O O O O O O O O O O O O O O O O O O O O O O O O O O O O O O O O O O O O O O O O O O O O O O O O O O O O O O O O O O O O O O O O O O O O O O O O O O O O O O O O O O O O O O O O O O O O O O O O O O O O O O O O O O O O O O O O O O O O O O O O O O O O O O O O O O O O O O O O O O O O O O O O O O O O O O O O O O O O O O O O O O O O O O O O O O O O O O O O O O O O O O O O O O O O O O O O O O O O O O O", "lowest_form_A": [[6.44, 1.58, 0.52], [6.33, 5.41, 28.83], [8.05, 1.82, 29.11], [4.75, 2.41, 29.32], [9.6, 5.37, 29.49], [13.17, 1.58, 0.52], [13.06, 5.41, 28.83], [14.78, 1.82, 29.11], [11.48, 2.41, 29.32], [16.33, 5.37, 29.49], [19.9, 1.58, 0.52], [19.79, 5.41, 28.83], [21.51, 1.82, 29.11], [18.21, 2.41, 29.32], [23.06, 5.37, 29.49], [1.64, 0.7, 0.04], [6.51, 3.79, 0.26], [9.49, 5.94, 0.46], [11.15, 6.3, 28.29], [6.61, 3.23, 28.53], [6.54, 7.48, 28.91], [9.45, 7.44, 29.64], [9.53, 3.21, 29.77], [4.9, 4.57, 30.09], [7.65, 5.57, 30.31], [7.56, 2.6, 31.12], [8.37, 0.7, 0.04], [13.23, 3.79, 0.26], [16.22, 5.94, 0.46], [17.88, 6.3, 28.29], [13.34, 3.23, 28.53], [13.27, 7.48, 28.91], [16.18, 7.44, 29.64], [16.26, 3.21, 29.77], [11.63, 4.57, 30.09], [14.38, 5.57, 30.31], [14.29, 2.6, 31.12], [15.1, 0.7, 0.04], [19.96, 3.79, 0.26], [22.94, 5.94, 0.46], [24.6, 6.3, 28.29], [20.07, 3.23, 28.53], [20.0, 7.48, 28.91], [22.9, 7.44, 29.64], [22.98, 3.21, 29.77], [18.35, 4.57, 30.09], [21.11, 5.57, 30.31], [21.02, 2.6, 31.12], [4.77, 5.14, 0.73], [8.29, 4.45, 1.13], [3.26, 1.53, 1.24], [6.44, 5.66, 3.7], [8.23, 2.7, 3.97], [4.99, 2.06, 4.14], [3.24, 5.67, 4.39], [3.24, 3.25, 6.85], [5.0, 0.32, 7.09], [4.98, 6.19, 7.28], [6.74, 3.26, 7.54], [6.74, 0.83, 9.99], [4.98, 4.44, 10.23], [8.48, 3.8, 10.41], [3.55, 0.84, 10.69], [6.68, 4.96, 13.12], [8.42, 2.06, 13.24], [5.2, 1.36, 13.66], [3.53, 4.94, 13.88], [3.37, 2.42, 16.31], [8.02, 5.22, 16.41], [4.87, 5.97, 16.76], [6.59, 2.35, 17.04], [6.59, 4.81, 19.45], [8.34, 1.2, 19.71], [4.84, 1.87, 19.9], [9.83, 4.78, 20.08], [9.84, 7.18, 22.58], [4.86, 3.58, 22.85], [8.11, 4.24, 23.0], [6.35, 7.17, 23.28], [9.86, 3.04, 25.74], [8.12, 5.94, 25.96], [11.35, 6.62, 26.15], [6.37, 3.03, 26.4], [11.5, 5.14, 0.73], [15.02, 4.45, 1.13], [9.99, 1.53, 1.24], [13.17, 5.66, 3.7], [14.96, 2.7, 3.97], [11.72, 2.06, 4.14], [9.97, 5.67, 4.39], [9.97, 3.25, 6.85], [11.73, 0.32, 7.1], [11.71, 6.18, 7.29], [13.46, 3.26, 7.54], [13.46, 0.84, 10.0], [11.72, 4.44, 10.25], [15.21, 3.79, 10.42], [10.27, 0.84, 10.69], [13.46, 4.95, 13.15], [15.18, 2.06, 13.3], [11.94, 1.38, 13.67], [10.24, 4.96, 13.85], [10.12, 2.41, 16.37], [15.02, 5.35, 16.53], [11.8, 5.86, 16.69], [13.4, 2.38, 17.01], [13.35, 4.78, 19.48], [15.07, 1.2, 19.73], [11.59, 1.89, 19.9], [16.58, 4.79, 20.13], [16.57, 7.18, 22.58], [11.58, 3.59, 22.85], [14.84, 4.23, 23.03], [13.08, 7.17, 23.28], [16.59, 3.04, 25.75], [14.84, 5.95, 25.96], [18.08, 6.62, 26.15], [13.09, 3.02, 26.4], [18.22, 5.14, 0.73], [21.74, 4.45, 1.13], [16.72, 1.53, 1.24], [19.9, 5.66, 3.7], [21.68, 2.7, 3.97], [18.45, 2.06, 4.14], [16.7, 5.67, 4.39], [16.7, 3.25, 6.85], [18.45, 0.32, 7.1], [18.44, 6.18, 7.29], [20.19, 3.26, 7.54], [20.19, 0.83, 9.99], [18.45, 4.44, 10.25], [21.93, 3.81, 10.41], [16.99, 0.84, 10.69], [20.18, 4.98, 13.16], [21.86, 2.04, 13.22], [18.66, 1.34, 13.66], [17.01, 4.93, 13.89], [16.85, 2.36, 16.39], [21.7, 5.43, 16.53], [18.37, 6.01, 16.74], [20.1, 2.6, 17.05], [20.07, 4.83, 19.5], [21.79, 1.16, 19.7], [18.3, 1.89, 19.92], [23.29, 4.78, 20.12], [23.3, 7.18, 22.59], [18.32, 3.59, 22.86], [21.57, 4.23, 23.03], [19.81, 7.18, 23.28], [23.32, 3.04, 25.75], [21.57, 5.95, 25.97], [24.81, 6.62, 26.16], [19.82, 3.02, 26.4], [3.48, 3.58, 1.23], [6.7, 5.9, 1.58], [8.01, 2.43, 1.83], [5.23, 1.61, 2.14], [4.5, 5.58, 2.79], [8.45, 4.75, 3.17], [3.03, 1.32, 3.42], [6.28, 3.62, 3.83], [6.93, 1.17, 4.32], [3.48, 3.48, 4.71], [7.98, 6.56, 4.92], [5.17, 5.77, 5.3], [8.03, 3.15, 5.97], [5.22, 2.34, 6.34], [9.73, 5.44, 6.55], [3.05, 1.21, 6.99], [6.92, 5.29, 7.44], [6.97, 1.06, 7.86], [4.74, 4.17, 8.08], [8.68, 3.35, 8.44], [4.81, 0.72, 9.12], [5.21, 6.48, 9.5], [6.5, 3.02, 9.69], [9.77, 5.33, 10.1], [3.69, 2.88, 10.59], [6.93, 5.18, 10.98], [8.25, 1.75, 11.23], [5.48, 0.92, 11.62], [4.73, 4.89, 12.26], [8.69, 4.08, 12.57], [3.28, 0.59, 12.83], [6.49, 2.92, 13.18], [7.22, 0.56, 13.97], [3.41, 2.71, 14.16], [8.27, 5.8, 14.34], [5.44, 5.15, 14.72], [5.31, 2.24, 15.52], [8.04, 3.26, 15.79], [10.07, 4.89, 16.11], [6.69, 6.82, 16.24], [6.28, 4.5, 17.33], [8.54, 1.51, 17.54], [4.56, 2.47, 17.93], [8.54, 5.01, 18.4], [4.62, 5.7, 18.88], [6.81, 2.6, 19.17], [6.79, 6.86, 19.53], [2.86, 2.73, 20.03], [9.6, 6.97, 20.39], [5.07, 3.89, 20.64], [7.9, 4.7, 20.98], [11.78, 7.23, 21.65], [4.62, 1.57, 22.04], [10.06, 4.99, 22.23], [6.81, 2.7, 22.63], [6.16, 5.13, 23.17], [9.62, 2.84, 23.56], [8.34, 6.25, 23.77], [11.13, 7.11, 24.15], [5.07, 3.09, 24.82], [7.88, 3.93, 25.17], [6.59, 7.38, 25.42], [10.07, 5.08, 25.74], [9.38, 7.5, 26.33], [6.14, 5.21, 26.66], [8.34, 2.13, 26.96], [4.41, 2.98, 27.34], [8.37, 5.27, 27.88], [10.21, 3.58, 1.23], [13.43, 5.9, 1.58], [14.73, 2.43, 1.83], [11.95, 1.62, 2.14], [11.23, 5.58, 2.79], [15.18, 4.75, 3.17], [9.76, 1.32, 3.42], [13.01, 3.62, 3.83], [13.66, 1.17, 4.32], [10.2, 3.48, 4.71], [14.71, 6.56, 4.92], [11.9, 5.77, 5.3], [14.76, 3.15, 5.97], [11.95, 2.34, 6.34], [16.46, 5.44, 6.55], [9.78, 1.21, 6.99], [13.65, 5.29, 7.43], [13.7, 1.06, 7.86], [11.48, 4.17, 8.08], [15.41, 3.35, 8.45], [11.54, 0.73, 9.12], [11.95, 6.46, 9.51], [13.23, 3.02, 9.7], [16.5, 5.33, 10.12], [10.42, 2.88, 10.59], [13.69, 5.17, 11.01], [14.98, 1.76, 11.26], [12.2, 0.92, 11.63], [11.49, 4.88, 12.27], [15.46, 4.06, 12.62], [10.01, 0.63, 12.85], [13.24, 2.92, 13.18], [13.94, 0.57, 13.96], [10.14, 2.77, 14.22], [15.06, 5.81, 14.38], [12.17, 5.11, 14.74], [12.06, 2.24, 15.54], [14.86, 3.18, 15.72], [16.95, 4.54, 16.11], [13.53, 6.88, 16.24], [16.39, 6.83, 16.92], [13.17, 4.53, 17.31], [15.3, 1.51, 17.57], [11.35, 2.58, 17.94], [15.31, 4.83, 18.51], [11.35, 5.64, 18.83], [13.56, 2.6, 19.17], [13.5, 6.84, 19.46], [9.61, 2.77, 20.03], [16.32, 6.96, 20.42], [11.81, 3.9, 20.65], [14.63, 4.74, 21.02], [18.52, 7.24, 21.67], [11.35, 1.58, 22.04], [16.8, 4.99, 22.27], [13.54, 2.7, 22.64], [12.88, 5.13, 23.18], [16.35, 2.83, 23.57], [15.06, 6.26, 23.78], [17.86, 7.12, 24.16], [11.8, 3.09, 24.82], [14.6, 3.93, 25.18], [13.31, 7.38, 25.41], [16.8, 5.08, 25.73], [16.11, 7.5, 26.33], [12.87, 5.21, 26.66], [15.07, 2.13, 26.96], [11.14, 2.98, 27.34], [15.1, 5.27, 27.88], [16.93, 3.58, 1.23], [20.16, 5.9, 1.58], [21.46, 2.43, 1.83], [18.68, 1.61, 2.14], [17.96, 5.58, 2.79], [21.91, 4.75, 3.17], [16.49, 1.32, 3.42], [19.74, 3.62, 3.83], [20.39, 1.17, 4.32], [16.93, 3.48, 4.72], [21.44, 6.56, 4.92], [18.63, 5.77, 5.3], [21.48, 3.15, 5.97], [18.68, 2.34, 6.34], [23.18, 5.44, 6.55], [16.51, 1.21, 6.99], [20.38, 5.29, 7.44], [20.43, 1.06, 7.86], [18.2, 4.17, 8.08], [22.13, 3.35, 8.44], [18.26, 0.73, 9.12], [18.68, 6.47, 9.5], [19.95, 3.03, 9.7], [23.22, 5.33, 10.09], [17.16, 2.88, 10.59], [20.4, 5.19, 11.01], [21.7, 1.76, 11.22], [18.94, 0.92, 11.63], [18.22, 4.88, 12.28], [22.13, 4.08, 12.59], [16.72, 0.62, 12.83], [19.95, 2.93, 13.29], [20.68, 0.54, 13.92], [17.02, 2.69, 14.22], [21.78, 5.83, 14.38], [18.91, 5.17, 14.76], [18.92, 1.8, 15.7], [21.56, 3.35, 15.86], [23.65, 4.59, 16.08], [20.21, 6.92, 16.22], [23.12, 6.86, 16.95], [19.82, 4.63, 17.34], [21.67, 1.28, 17.37], [18.08, 2.56, 17.96], [22.01, 4.86, 18.51], [18.09, 5.71, 18.88], [20.31, 2.62, 19.17], [20.27, 6.87, 19.5], [16.35, 2.75, 20.11], [23.05, 6.96, 20.42], [18.55, 3.9, 20.66], [21.36, 4.73, 21.03], [25.24, 7.23, 21.69], [18.09, 1.57, 22.06], [23.53, 4.99, 22.27], [20.27, 2.7, 22.65], [19.61, 5.13, 23.19], [23.07, 2.83, 23.57], [21.79, 6.26, 23.78], [24.59, 7.12, 24.16], [18.53, 3.09, 24.83], [21.33, 3.93, 25.18], [20.04, 7.39, 25.41], [23.53, 5.08, 25.74], [22.84, 7.5, 26.34], [19.6, 5.21, 26.66], [21.8, 2.13, 26.96], [17.86, 2.98, 27.34], [21.83, 5.27, 27.88]], "top_of_the_easiest_route_A": [[6.44, 1.58, 0.52], [6.33, 5.41, 28.83], [8.05, 1.82, 29.11], [4.75, 2.41, 29.32], [9.6, 5.37, 29.49], [13.17, 1.58, 0.52], [13.06, 5.41, 28.83], [14.78, 1.82, 29.11], [11.48, 2.41, 29.32], [16.33, 5.37, 29.49], [19.9, 1.58, 0.52], [19.79, 5.41, 28.83], [21.51, 1.82, 29.11], [18.21, 2.41, 29.32], [23.06, 5.37, 29.49], [1.64, 0.7, 0.04], [6.51, 3.79, 0.26], [9.49, 5.94, 0.46], [11.15, 6.3, 28.29], [6.61, 3.23, 28.53], [6.54, 7.48, 28.91], [9.45, 7.44, 29.64], [9.53, 3.21, 29.77], [4.9, 4.57, 30.09], [7.65, 5.57, 30.31], [7.56, 2.6, 31.12], [8.37, 0.7, 0.04], [13.23, 3.79, 0.26], [16.22, 5.94, 0.46], [17.88, 6.3, 28.29], [13.34, 3.23, 28.53], [13.27, 7.48, 28.91], [16.18, 7.44, 29.64], [16.26, 3.21, 29.77], [11.63, 4.57, 30.09], [14.38, 5.57, 30.31], [14.29, 2.6, 31.12], [15.1, 0.7, 0.04], [19.96, 3.79, 0.26], [22.94, 5.94, 0.46], [24.6, 6.3, 28.29], [20.07, 3.23, 28.53], [20.0, 7.48, 28.91], [22.9, 7.44, 29.64], [22.98, 3.21, 29.77], [18.35, 4.57, 30.09], [21.11, 5.57, 30.31], [21.02, 2.6, 31.12], [4.76, 5.14, 0.73], [8.28, 4.45, 1.13], [3.26, 1.54, 1.24], [6.42, 5.67, 3.7], [8.21, 2.71, 3.97], [4.97, 2.07, 4.14], [3.23, 5.68, 4.4], [3.22, 3.26, 6.85], [4.97, 0.33, 7.1], [4.95, 6.2, 7.29], [6.71, 3.26, 7.54], [6.69, 0.84, 10.01], [4.95, 4.46, 10.24], [8.43, 3.8, 10.42], [3.49, 0.86, 10.7], [6.65, 4.99, 13.16], [8.35, 2.07, 13.32], [5.13, 1.33, 13.67], [3.5, 5.0, 13.86], [3.33, 2.57, 16.35], [8.14, 5.39, 16.51], [4.91, 6.02, 16.76], [6.67, 2.33, 17.09], [6.62, 4.8, 19.45], [8.39, 1.16, 19.72], [4.88, 1.87, 19.89], [9.84, 4.75, 20.11], [9.85, 7.16, 22.58], [4.88, 3.58, 22.85], [8.13, 4.22, 23.02], [6.37, 7.16, 23.27], [9.87, 3.04, 25.74], [8.13, 5.94, 25.96], [11.36, 6.62, 26.15], [6.38, 3.02, 26.4], [11.49, 5.14, 0.73], [15.01, 4.45, 1.13], [9.99, 1.54, 1.24], [13.15, 5.67, 3.7], [14.94, 2.71, 3.97], [11.7, 2.07, 4.14], [9.96, 5.67, 4.39], [9.94, 3.26, 6.86], [11.7, 0.33, 7.1], [11.68, 6.19, 7.29], [13.44, 3.27, 7.54], [13.41, 0.85, 10.0], [11.67, 4.45, 10.26], [15.16, 3.82, 10.41], [10.22, 0.86, 10.71], [13.4, 4.97, 13.16], [15.11, 2.08, 13.24], [11.88, 1.4, 13.67], [10.18, 4.97, 13.86], [10.11, 2.43, 16.36], [15.09, 5.43, 16.52], [11.47, 5.86, 16.75], [13.39, 2.42, 17.01], [13.38, 4.79, 19.44], [15.1, 1.2, 19.7], [11.61, 1.88, 19.89], [16.62, 4.76, 20.11], [16.6, 7.16, 22.58], [11.61, 3.58, 22.84], [14.86, 4.23, 23.0], [13.11, 7.16, 23.28], [16.6, 3.04, 25.74], [14.86, 5.94, 25.96], [18.09, 6.62, 26.15], [13.11, 3.02, 26.4], [18.22, 5.14, 0.73], [21.74, 4.45, 1.13], [16.72, 1.54, 1.24], [19.88, 5.67, 3.7], [21.67, 2.71, 3.97], [18.43, 2.07, 4.14], [16.68, 5.67, 4.4], [16.67, 3.26, 6.85], [18.43, 0.32, 7.09], [18.4, 6.2, 7.29], [20.17, 3.27, 7.54], [20.15, 0.85, 10.0], [18.41, 4.45, 10.24], [21.9, 3.81, 10.42], [16.95, 0.86, 10.68], [20.14, 5.0, 13.15], [21.85, 2.1, 13.28], [18.62, 1.4, 13.63], [16.96, 4.92, 13.86], [16.83, 2.44, 16.37], [21.68, 5.42, 16.52], [18.44, 5.97, 16.74], [20.09, 2.36, 16.96], [20.11, 4.77, 19.44], [21.85, 1.14, 19.72], [18.35, 1.85, 19.88], [23.32, 4.77, 20.11], [23.32, 7.17, 22.58], [18.34, 3.57, 22.84], [21.59, 4.22, 23.01], [19.84, 7.16, 23.28], [23.33, 3.04, 25.74], [21.59, 5.94, 25.96], [24.82, 6.62, 26.15], [19.83, 3.02, 26.4], [3.47, 3.58, 1.23], [6.69, 5.9, 1.58], [8.0, 2.43, 1.83], [5.22, 1.61, 2.15], [4.49, 5.59, 2.79], [8.44, 4.76, 3.18], [3.02, 1.32, 3.42], [6.26, 3.63, 3.83], [6.92, 1.18, 4.33], [3.46, 3.48, 4.72], [7.96, 6.57, 4.92], [5.15, 5.77, 5.3], [8.0, 3.16, 5.98], [5.2, 2.34, 6.34], [9.7, 5.45, 6.56], [3.02, 1.22, 6.99], [6.89, 5.3, 7.44], [6.94, 1.07, 7.87], [4.72, 4.18, 8.08], [8.64, 3.36, 8.45], [4.76, 0.74, 9.13], [5.18, 6.48, 9.5], [6.46, 3.03, 9.7], [9.73, 5.34, 10.13], [3.66, 2.9, 10.6], [6.9, 5.19, 11.0], [8.18, 1.78, 11.28], [5.42, 0.89, 11.65], [4.71, 4.92, 12.26], [8.6, 4.08, 12.62], [3.22, 0.64, 12.86], [6.38, 2.93, 13.36], [7.12, 0.56, 13.99], [3.52, 2.81, 14.19], [8.27, 5.84, 14.37], [5.4, 5.2, 14.75], [7.98, 3.14, 15.73], [10.06, 4.56, 16.04], [6.74, 6.89, 16.22], [9.6, 6.83, 16.97], [6.34, 4.55, 17.3], [8.6, 1.53, 17.59], [4.66, 2.57, 17.9], [8.56, 4.8, 18.48], [4.65, 5.69, 18.87], [6.86, 2.58, 19.14], [6.83, 6.84, 19.49], [2.92, 2.73, 20.0], [9.62, 6.95, 20.42], [5.11, 3.88, 20.63], [7.91, 4.7, 21.0], [11.82, 7.24, 21.66], [4.64, 1.56, 22.02], [10.09, 4.98, 22.26], [6.83, 2.68, 22.64], [6.17, 5.12, 23.17], [9.64, 2.82, 23.56], [8.35, 6.25, 23.78], [11.16, 7.09, 24.14], [5.08, 3.09, 24.82], [7.89, 3.92, 25.17], [6.6, 7.38, 25.41], [10.08, 5.07, 25.74], [9.4, 7.5, 26.32], [6.15, 5.21, 26.66], [8.35, 2.13, 26.96], [4.42, 2.97, 27.34], [8.37, 5.27, 27.88], [10.2, 3.58, 1.23], [13.42, 5.9, 1.58], [14.73, 2.43, 1.83], [11.95, 1.61, 2.15], [11.22, 5.59, 2.8], [15.16, 4.76, 3.18], [9.75, 1.32, 3.42], [12.99, 3.63, 3.83], [13.64, 1.18, 4.33], [10.18, 3.48, 4.72], [14.69, 6.57, 4.92], [11.88, 5.77, 5.3], [14.73, 3.16, 5.97], [11.92, 2.35, 6.35], [16.43, 5.45, 6.56], [9.75, 1.22, 6.99], [13.62, 5.3, 7.45], [13.66, 1.07, 7.87], [11.44, 4.19, 8.09], [15.37, 3.35, 8.44], [11.49, 0.75, 9.13], [11.9, 6.48, 9.52], [13.19, 3.05, 9.7], [16.46, 5.34, 10.09], [10.37, 2.9, 10.61], [13.61, 5.2, 11.03], [14.94, 1.77, 11.22], [12.16, 0.95, 11.64], [11.43, 4.88, 12.3], [15.39, 4.08, 12.55], [9.94, 0.63, 12.85], [13.18, 2.97, 13.22], [13.9, 0.6, 13.95], [10.14, 2.75, 14.16], [14.99, 5.7, 14.37], [12.13, 5.38, 14.81], [12.05, 2.28, 15.54], [14.84, 3.28, 15.83], [16.94, 4.59, 16.09], [14.65, 7.76, 15.74], [16.52, 6.84, 17.02], [13.19, 4.81, 17.26], [15.29, 1.5, 17.56], [11.36, 2.65, 17.94], [15.36, 4.82, 18.48], [11.36, 5.67, 18.88], [13.58, 2.63, 19.14], [13.57, 6.84, 19.46], [9.65, 2.72, 20.1], [16.36, 6.96, 20.41], [11.85, 3.9, 20.64], [14.66, 4.72, 21.0], [18.55, 7.21, 21.68], [11.38, 1.56, 22.04], [16.84, 4.97, 22.25], [13.56, 2.69, 22.63], [12.91, 5.13, 23.16], [16.37, 2.82, 23.56], [15.08, 6.25, 23.77], [17.88, 7.1, 24.15], [11.81, 3.09, 24.82], [14.62, 3.92, 25.17], [13.33, 7.38, 25.41], [16.81, 5.07, 25.74], [16.12, 7.5, 26.33], [12.88, 5.21, 26.66], [15.08, 2.13, 26.96], [11.14, 2.98, 27.34], [15.1, 5.27, 27.88], [16.93, 3.58, 1.23], [20.15, 5.9, 1.58], [21.46, 2.43, 1.83], [18.68, 1.61, 2.15], [17.94, 5.59, 2.8], [21.89, 4.76, 3.18], [16.48, 1.32, 3.42], [19.72, 3.63, 3.83], [20.37, 1.18, 4.33], [16.91, 3.48, 4.72], [21.42, 6.57, 4.92], [18.61, 5.78, 5.3], [21.46, 3.16, 5.97], [18.66, 2.35, 6.34], [23.16, 5.45, 6.56], [16.48, 1.22, 6.98], [20.35, 5.3, 7.45], [20.4, 1.07, 7.86], [18.18, 4.18, 8.08], [22.1, 3.36, 8.45], [18.23, 0.74, 9.11], [18.63, 6.5, 9.52], [19.92, 3.04, 9.7], [23.18, 5.35, 10.1], [17.11, 2.9, 10.58], [20.37, 5.2, 11.0], [21.67, 1.78, 11.25], [18.89, 0.95, 11.61], [18.17, 4.91, 12.26], [22.12, 4.1, 12.6], [16.68, 0.62, 12.83], [19.92, 2.96, 13.18], [20.6, 0.6, 13.9], [16.87, 2.74, 14.15], [21.75, 5.85, 14.37], [18.87, 5.21, 14.73], [18.77, 2.23, 15.52], [21.52, 3.28, 15.75], [23.63, 4.63, 16.1], [20.23, 6.9, 16.21], [23.12, 6.9, 16.92], [19.85, 4.56, 17.3], [22.17, 1.3, 17.25], [18.1, 2.54, 17.94], [22.06, 4.83, 18.47], [18.15, 5.67, 18.89], [20.38, 2.54, 19.08], [20.32, 6.83, 19.48], [16.39, 2.73, 20.08], [23.08, 6.97, 20.4], [18.61, 3.85, 20.63], [21.39, 4.68, 21.0], [25.27, 7.22, 21.67], [18.11, 1.55, 22.04], [23.56, 4.98, 22.25], [20.3, 2.68, 22.65], [19.64, 5.12, 23.16], [23.1, 2.82, 23.56], [21.81, 6.25, 23.77], [24.61, 7.11, 24.15], [18.54, 3.09, 24.82], [21.35, 3.92, 25.17], [20.06, 7.38, 25.41], [23.54, 5.08, 25.74], [22.85, 7.5, 26.33], [19.61, 5.21, 26.66], [21.8, 2.12, 26.96], [17.87, 2.97, 27.34], [21.83, 5.27, 27.88]]}, "notes_on_the_results": {"doubts": ["For the O vacancy, at the boundary: the two grains differ in potential, which draws its charge to one side, and which a real boundary's space charge would partly screen."]}, "run_times": ["search for forms and paths on the learned potential PET-MAD (359 atoms): 4,466 s on 16 vCPUs (Intel Xeon).", "r²SCAN relaxations of forms, paths and saddles in the DFT code, 23 runs (359 atoms): 247 to 1,584 s each on 32 vCPUs (AMD EPYC).", "search for forms and paths on the learned potential PET-MAD, 9 runs (239 to 359 atoms): 2 to 1,042 s each on 8 vCPUs (AMD EPYC, Intel Xeon).", "r²SCAN single point, with a search for lower electronic states, in the DFT code, 4 runs (240 to 359 atoms): 27 to 55 s each on one H100.", "r²SCAN single point, with a search for lower electronic states, in the DFT code, 12 runs (359 to 360 atoms): 52 to 57 s each on one H200.", "HSE06 stresses of the perfect crystal, for its lattice, in the DFT code (12 atoms): 42 s on 16 vCPUs (AMD EPYC).", "HSE06 single point, with a search for lower electronic states, in the DFT code, 8 runs (239 to 360 atoms): 76 to 177 s each on one H200.", "r²SCAN electronic permittivity of the perfect crystal (12 atoms): 29 s on 16 vCPUs (AMD EPYC).", "DD-PBE0 stresses of the perfect crystal, for its lattice, in the DFT code (12 atoms): 34 s on 16 vCPUs (AMD EPYC).", "DD-PBE0 single point, with a search for lower electronic states, in the DFT code, 2 runs (359 atoms): 230 to 231 s each on one H100.", "DD-PBE0 single point, with a search for lower electronic states, in the DFT code, 6 runs (239 to 360 atoms): 85 to 213 s each on one H200.", "PBEsol stresses of the perfect crystal, for its lattice, in the DFT code (12 atoms): 10 s on 16 vCPUs (AMD EPYC).", "PBEsol single point, with a search for lower electronic states, in the DFT code, 3 runs (359 to 360 atoms): 31 to 40 s each on one H100.", "PBEsol single point, with a search for lower electronic states, in the DFT code, 3 runs (240 to 359 atoms): 21 to 30 s each on one H200.", "r²SCAN band edges of the perfect crystal (12 atoms): 5 s on 16 vCPUs (AMD EPYC).", "HSE06 band edges of the perfect crystal (12 atoms): 14 s on 16 vCPUs (AMD EPYC).", "DD-PBE0 band edges of the perfect crystal (12 atoms): 16 s on 16 vCPUs (AMD EPYC).", "PBEsol band edges of the perfect crystal (12 atoms): 4 s on 16 vCPUs (AMD EPYC).", "r²SCAN relaxations of forms, paths and saddles in the DFT code, 3 runs (239 atoms): 164 to 711 s each on 16 vCPUs (AMD EPYC).", "r²SCAN single point, with a search for lower electronic states, in the DFT code, 3 runs (239 atoms): 529 to 610 s each on 16 vCPUs (AMD EPYC).", "PBEsol single point, with a search for lower electronic states, in the DFT code, 2 runs (239 atoms): 308 to 319 s each on 16 vCPUs (AMD EPYC)."]}